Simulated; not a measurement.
{"step": "C–H → H in one of that atom's back bonds, in a cell of charge −1", "site": "a dangling bond on C, backed by three Si", "place": "0.8 Å into the 4H-SiC from interface 2, the C face, (000-1), of 4H-SiC under SiO₂", "stack": "SiO₂ on the polar faces of 4H-SiC (model 3)", "series": ["H that leaves one passivated site, to end in a back bond (at H188, a dangling bond on C, backed by three Si) in a stack of SiO₂ on the polar faces of 4H-SiC (model 3), by the charge"], "model": "The clean cell has 280 atoms and is 11.1 × 11.1 Å in the plane. It repeats 15 Å of 4H-SiC and 12 Å of amorphous SiO₂, with no vacuum. In the plane the 4H-SiC has r²SCAN's lattice constant (a = 3.078 Å). The film is one small, fully bonded network of about 2.2 g/cm³, which stands in for the glass. Interface 1 has 11 Si–O bonds to the film, with one C adatom on a hollow between three Si (the H3 site). Interface 2 has six C–Si and three C–O bonds to the film. The cell is one of 48 networks that were annealed by switching bonds under a model of springs, with eight H atoms on chosen sorts of site. The learned potential PET-MAD relaxed the lowest, and r²SCAN chose among eight for a low energy, a clean gap, a small field in the channel and a usual density. The cell was aged until 47 anneals and pushes with PET-MAD proposed nothing that r²SCAN put 0.01 eV lower. r²SCAN then relaxed its atoms and its period. A real interface has many local structures, and this is only one.", "method": "Plane-wave PAW DFT, with waves that fade out about a cutoff of 510 eV and end at 561, the one k-point (¼, ¼, ¼) and 0.01 eV of Gaussian smearing. A model of springs sketched routes for this step, with its possible partners and the sides from which they meet. PET-MAD and another learned potential followed those, and proposed 3 routes. The meta-GGA r²SCAN took a single point at each one's top, and relaxed the ends of each, with all atoms free in a fixed lattice.", "no_result": "No barrier could be calculated, as no route that was tried had both two stable ends and a converged band.", "each_route_in_r²SCAN": ["Its end relaxed to the start's bonds, or most of the way.", "Its end relaxed to the start's bonds, or most of the way.", "Its end relaxed to the start's bonds, or most of the way."], "what_one_route's_ends_relaxed_to_in_r²SCAN": {"start": [{"atom": "H281", "bonds_angstrom": {"C14": 1.089}}, {"atom": "C14", "bonds_angstrom": {"H281": 1.089, "Si28": 1.856, "Si18": 1.856, "Si25": 1.86}, "bond_angles_degrees": [106.1, 107.8, 108.2, 110.8, 111.5, 112.0]}, {"atom": "Si25", "bonds_angstrom": {"C14": 1.86, "C13": 1.873, "C40": 1.891, "C9": 1.894}, "bond_angles_degrees": [106.8, 108.3, 110.1, 110.2, 110.6, 110.8]}], "end": [{"atom": "H281", "bonds_angstrom": {"C14": 1.089}}, {"atom": "C14", "bonds_angstrom": {"H281": 1.089, "Si28": 1.856, "Si18": 1.857, "Si25": 1.86}, "bond_angles_degrees": [106.0, 108.0, 108.2, 110.8, 111.5, 112.0]}, {"atom": "Si25", "bonds_angstrom": {"C14": 1.86, "C13": 1.873, "C40": 1.891, "C9": 1.894}, "bond_angles_degrees": [106.8, 108.3, 110.0, 110.2, 110.6, 110.8]}]}, "run_times": ["r²SCAN relaxation (280 atoms): 40 s on 16 vCPUs (AMD EPYC).", "r²SCAN single point with a search for lower states in the DFT code (280 atoms): 90 s on 16 vCPUs (AMD EPYC).", "sketches of the reaction's routes from a model of springs: 5 s on 2 vCPUs (Intel Xeon).", "searches for saddles and their ends with a learned potential, and not DFT (280 atoms): 7 s on one shared H100.", "search of the reaction's routes with the learned potential PET-MAD (280 atoms): 939 s on 16 vCPUs (AMD EPYC).", "r²SCAN single point, 3 runs (280 atoms): 91 to 181 s each on 16 vCPUs (Intel Xeon).", "r²SCAN relaxation of a reaction's end in the DFT code, 4 runs (280 atoms): 198 to 339 s each on 16 vCPUs (Intel Xeon)."]}